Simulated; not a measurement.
{"formula": "MgP2", "space_group": "Cmce", "property": "elastic stiffness", "method": {"name": "r²SCAN, from the stresses under strains of about 1% with the atoms relaxed, at 0 K", "program": "dft", "known_error": "In our tests of r²SCAN on semiconductors and insulators without moments, the bulk modulus was typically 6% from the measured one (167 crystals), and the shear modulus 4%, mostly too high (57)."}, "notes": ["The constants are the independent ones, in Voigt's notation, with x along a and y in the plane of a and b.", "The first three moduli are a polycrystal's, as Hill's means of Reuss's and Voigt's bounds, and they give the sound speeds and the Debye temperature. The hydrostatic bulk modulus is a single crystal's, in the limit of zero pressure. The minimum conductivity is Cahill's estimate of what vibrations alone would carry in the same solid fully disordered, at high temperature, and isn't the crystal's.", "An elastically stable crystal can still have unstable vibrations."], "caution": "The crystal's structure or ground state is in some doubt; see the notes after the results.", "structure": {"cell": {"a": 7.445, "b": 8.331, "c": 10.891}, "sites": [["Mg", "4a", 0, 0, 0], ["Mg", "8f", 0, 0.1859, 0.357], ["P", "8f", 0, 0.2212, 0.6141], ["P", "16g", 0.2303, 0.0632, 0.6501]], "relaxed_in": "r²SCAN", "starting_structure": "a guess, made by putting other elements into another crystal's structure, and relaxing or resizing it with learned potentials"}, "values": {"bulk_modulus_GPa": 67.8, "shear_modulus_GPa": 44.3, "young_modulus_GPa": 109, "poisson_ratio": 0.23, "elastically_stable": true, "elastic_constants_GPa": {"C11": 147, "C12": 33.2, "C13": 42.3, "C22": 110, "C23": 37.4, "C33": 133, "C44": 44.2, "C55": 48.8, "C66": 37.9}, "density_g_per_cm3": 2.54, "hydrostatic_bulk_modulus_GPa": 67.3, "bulk_modulus_bounds_GPa": [67.3, 68.4], "shear_modulus_bounds_GPa": [44.0, 44.7], "universal_anisotropy_index": 0.09, "bulk_over_shear_modulus": 1.53, "young_moduli_along_x_y_z_GPa": [129, 96.1, 113], "linear_compressibilities_along_x_y_z_per_TPa": [4.09, 6.35, 4.43], "longitudinal_sound_speed_km_per_s": 7.06, "transverse_sound_speed_km_per_s": 4.17, "mean_sound_speed_km_per_s": 4.62, "debye_temperature_K": 518, "minimum_lattice_thermal_conductivity_W_per_m_K": 1.2}, "ground_state": {"method": "r²SCAN", "program": "dft", "energy_above_hull_meV_per_atom": 66, "magnetic_order": "none"}, "notes_on_the_results": {"notes": ["The remaining notes are on the crystal's structure and ground state.", "Another structure of this formula, one built by analogy with a form of ZnP₂, in space group P4_32_12, lies 5 meV per atom below the crystal.", "At its size, the gap in r²SCAN is typically 20 to 40% too narrow, by our tests, and can be under half the real one."]}, "run_times": {"this_property": ["r²SCAN relaxation in a fixed cell for the elastic constants, 7 runs (18 atoms, 180 k-points): from 8 s (1 step) to 31 s (5 steps) on 16 vCPUs (AMD EPYC), summing to 2.5 min."]}}